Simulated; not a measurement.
{"material": "Cmcm ZrTe₅(010) on R3m InSe(0001)", "family": "metals on semiconductors and insulators", "design": {"substrate": "InSe R3m", "film": "ZrTe5", "fit": 1}, "method": "One abrupt interface between two stoichiometric slabs in vacuum, at 0 K, with the film strained to the substrate. Indices are on the axes of each space group's standard setting. Each crystal was relaxed beforehand in r²SCAN+rVV10 in VASP. The learned potential PET-MAD ranked its faces and endings, and with D3 chose the arrangement, and but for magnetic metals and some other magnets set the film's thinning and inner displacements and each slab's far face, which DFT holds as they are. r²SCAN+rVV10 in our DFT code (PAW, 480 eV, dipole correction) relaxed up to 6 Å on each side of the interface, and the same atoms of each slab alone, for up to three pairs of endings. The values are those of the pair with the highest work of separation less the cost of its two cuts, which is the potential's less what the bare slabs gain in DFT. Band edges are those of the unstrained bulk crystals in HSE06, plus any spin–orbit shift from r²SCAN in VASP, lined up by the atoms' potentials in each slab's middle, and followed to the interface along any field there.", "check_against_measurements": {"summary": "The barriers were compared with published measurements on 249 pairs, whatever face was measured and with a pair's two barriers related by its measured gap, and were 0.45 eV off for electrons and 0.53 for holes (root mean square), with the largest misses on wide gaps. Their differences between two substrates under one metal beat predicting none, though for electrons only narrowly without the gaps of over 5 eV, but those between two metals on one substrate didn't: they were 0.44 eV off against 0.38, though 70% of those measured at 0.2 eV or more had the right sign. The works were compared with those of 62 pairs, mostly from liquid drops on ceramics or glass and then raised by 28% (the median by which the solid metals' calculated surface energies exceed their liquids' measured surface tensions), and were 0.76 J/m² too high on average, most of all on nitrides, SiC and diamond, and their differences were worse than predicting none (1.04 against 0.54 J/m²). The dipole is unchecked. Where two metals' barriers were calculated to differ by 0.65 eV or more, the measured difference was typically a third of that, so a ranking of metals is the calculation's, and may not hold in real contacts. The 25 electron barriers that were calculated at 0.6 eV or less, with 1.5 eV or more for holes, were 0.5 eV too low on average. About a fifth of the library was added after this comparison: most of its magnets, ordered alloys and semimetals, every crystal of over 24 atoms, and those with Pr, Nd or a noble gas. Eleven electron barriers with those metals, seven of them Cr's, were then 0.77 eV off, or 0.43 without Cr on BN, which was 2.2 eV too low. Three more were stopped unfinished.", "properties": {"electron barrier": {"bar": "missed, with an error in a change of substrate of 0.63 eV, against a bar of 0.40 and 1.31 for predicting no change", "least_change_taken_as_resolved": "0.65 eV"}, "hole barrier": {"bar": "missed, with an error in a change of substrate of 0.80 eV, against a bar of 0.40 and 1.71 for predicting no change", "least_change_taken_as_resolved": "0.8 eV"}}, "failed": {"a barrier's change between two metals on one substrate": "an error of 0.44 eV, against a bar of 0.40 and 0.38 for predicting no change", "work of separation": "an error in a change of 1.04 J/m², against a bar of 0.45 and 0.54 for predicting no change"}}, "known_limit": "Against measurements of liquid metals on crystals with a gap, this method's works of separation did worse than predicting no change. They are those of ideal, clean faces, and can be many times the measured ones, above all on diamond, SiC and nitrides. Our DFT code often warns that a k-mesh, which is shifted off Γ, lacks the crystal's symmetry. For 107 bulk crystals with that warning, the HSE06 gaps were within 0.1 eV of VASP's. Its effect on the slabs is untested.", "warnings": ["Nothing tests how far the two crystals would react in time, or whether this interface could be grown. Other faces, endings or oxygen contents can give very different values."], "caution": "Some of these results are doubtful; see the notes after them.", "substrate": {"formula": "InSe", "space_group": "R3m", "lattice_lengths_A": [4.022, 4.022, 25.297], "face": "(0001)", "cells_in_the_ending": 1, "outer_planes_before_relaxing": "Se, In at 1.3 Å", "on_the_relaxed_bare_face": "each element's outermost atom lies at a depth of 0.0 Å for Se and 1.3 Å for In", "hse06_gap_eV": 1.12, "r2scan_rvv10_gap_without_spin_orbit_coupling_eV": 0.8, "spin_orbit_coupling_included": true, "bare_ionisation_energy_eV": 5.68, "bare_electron_affinity_eV": 4.56}, "film": {"formula": "ZrTe5", "space_group": "Cmcm", "lattice_lengths_A": [4.016, 14.85, 13.684], "face": "(010)", "cells_in_the_ending": 1, "outer_planes_before_relaxing": "Te₂, ZrTe at 1.6 Å, Te₂ at 2.1 Å", "on_the_relaxed_bare_face": "each element's outermost atom lies at a depth of 0.0 Å for Te and 1.7 Å for Zr", "note": "The lattice lengths are the unstrained crystal's, and the bare levels the strained film's.", "bare_work_function_eV": 4.55}, "fit": "1 cell of ZrTe₅(010) on 4 of InSe(0001), with [100] along [1-210], in 56.0 Å² and 72 atoms; the film is strained by +1.8% and +0.1% in the plane and −0.7% along its normal", "values": {"electron_barrier_eV": 0.11, "hole_barrier_eV": 1.01, "work_of_separation_J_per_m2": 0.19, "shortest_distance_across_A": 3.78, "interface_dipole_eV": -0.12}, "standard_errors": {"electron_barrier_eV": 0.2, "hole_barrier_eV": 0.2, "interface_dipole_eV": 0.2}, "definitions": {"electron_barrier_eV": "The substrate's conduction edge less the Fermi level.", "hole_barrier_eV": "The Fermi level less the substrate's valence edge.", "work_of_separation_J_per_m2": "The energy to part the interface into two relaxed slabs, with the film still strained.", "shortest_distance_across_A": "The shortest distance between an atom of the substrate and one of the film.", "interface_dipole_eV": "How far joining raises the film's levels against the substrate's, from where a common vacuum level puts them.", "standard_errors": "Rough allowances for tied endings, a field in a slab, charge in r²SCAN's bands or a semimetal's gap on the k-mesh. They aren't statistical, and leave out the method's own error."}, "search": ["the learned potential PET-MAD, with D3's dispersion, relaxed 32 placings, and has a work of separation of 0.19 J/m² for this one", "InSe ends, before relaxing and in one cell of its face, in Se, In at 1.3 Å", "ZrTe₅ ends, before relaxing and in one cell of its face, in Te₂, ZrTe at 1.6 Å, Te₂ at 2.1 Å"], "other_endings": [], "bonding": "shortest distance across 3.78 Å (Te–Se, the film's atom first); contacts within 1.17 times their covalent radii and 0.7 Å of both atoms' shortest: none", "structure": {"cell_A": [[4.022, 0.0, 0.0], [0.0, 13.933, 0.0], [0.0, 0.0, 51.2]], "symbols": "Se In In Se Se In In Se Se In In Se Se In In Se Se In In Se Se In In Se Se In In Se Se In In Se Se In In Se Se In In Se Se In In Se Se In In Se Te Te Te Zr Te Te Te Te Zr Te Te Te Te Te Te Zr Te Te Te Te Zr Te Te Te", "substrate_atoms": 48, "positions_from_the_learned_potential_A": [[2.02, 3.49, 6.66], [0.0, 2.33, 7.94], [4.02, 2.32, 10.73], [4.02, 0.0, 12.0], [4.02, 2.32, 15.11], [2.01, 1.16, 16.38], [2.01, 1.16, 19.17], [4.02, 2.32, 20.44], [2.01, 1.16, 23.54], [0.0, 0.0, 24.81], [2.01, 3.48, 27.61], [2.01, 1.15, 28.85], [0.0, 6.97, 6.66], [2.02, 5.81, 7.94], [2.01, 5.81, 10.73], [2.01, 3.48, 12.0], [2.01, 5.81, 15.11], [0.0, 4.64, 16.38], [4.02, 4.64, 19.17], [2.01, 5.81, 20.44], [4.02, 4.64, 23.54], [2.01, 3.49, 24.81], [4.02, 6.97, 27.61], [0.0, 4.65, 28.88], [2.02, 10.46, 6.66], [0.0, 9.29, 7.94], [4.02, 9.29, 10.73], [4.02, 6.97, 12.0], [4.02, 9.29, 15.11], [2.01, 8.13, 16.38], [2.01, 8.13, 19.17], [4.02, 9.29, 20.44], [2.01, 8.13, 23.54], [0.0, 6.97, 24.81], [2.01, 10.42, 27.6], [2.01, 8.12, 28.9], [0.0, 0.01, 6.66], [2.02, 12.78, 7.94], [2.01, 12.77, 10.73], [2.01, 10.45, 12.0], [2.01, 12.77, 15.11], [0.0, 11.61, 16.38], [4.02, 11.61, 19.17], [2.01, 12.77, 20.44], [4.02, 11.61, 23.54], [2.01, 10.45, 24.81], [0.0, 13.91, 27.59], [4.02, 11.59, 28.87], [0.0, 9.5, 44.54], [0.01, 6.75, 44.53], [2.02, 1.18, 43.16], [2.02, 8.13, 42.83], [0.0, 3.77, 42.45], [0.0, 12.49, 42.45], [2.02, 5.54, 41.29], [2.02, 10.71, 41.3], [0.01, 1.16, 40.95], [0.01, 8.15, 40.63], [2.02, 13.72, 39.25], [2.02, 2.54, 39.25], [2.02, 9.51, 37.17], [2.03, 6.76, 37.18], [0.01, 1.29, 35.89], [0.01, 8.13, 35.48], [2.01, 3.77, 35.16], [2.02, 12.48, 35.2], [0.0, 5.52, 33.95], [0.0, 10.72, 34.0], [2.02, 1.16, 33.7], [2.02, 8.25, 33.25], [0.0, 13.71, 32.02], [0.0, 2.52, 31.99]], "relaxed_positions_A": [[2.02, 3.49, 6.66], [0.0, 2.33, 7.94], [4.02, 2.32, 10.73], [4.02, 0.0, 12.0], [4.02, 2.32, 15.11], [2.01, 1.16, 16.38], [2.01, 1.16, 19.17], [4.02, 2.32, 20.44], [2.01, 1.16, 23.54], [0.0, -0.0, 24.8], [2.01, 3.49, 27.6], [2.01, 1.15, 28.83], [0.0, 6.97, 6.66], [2.02, 5.81, 7.94], [2.01, 5.81, 10.73], [2.01, 3.48, 12.0], [2.01, 5.81, 15.11], [0.0, 4.64, 16.38], [4.02, 4.64, 19.17], [2.01, 5.81, 20.44], [4.02, 4.64, 23.54], [2.01, 3.49, 24.81], [4.02, 6.98, 27.59], [0.0, 4.66, 28.86], [2.02, 10.46, 6.66], [0.0, 9.29, 7.94], [4.02, 9.29, 10.73], [4.02, 6.97, 12.0], [4.02, 9.29, 15.11], [2.01, 8.13, 16.38], [2.01, 8.13, 19.17], [4.02, 9.29, 20.44], [2.01, 8.13, 23.54], [-0.0, 6.97, 24.81], [2.01, 10.42, 27.59], [2.01, 8.12, 28.88], [0.0, 0.01, 6.66], [2.02, 12.78, 7.94], [2.01, 12.77, 10.73], [2.01, 10.45, 12.0], [2.01, 12.77, 15.11], [0.0, 11.61, 16.38], [4.02, 11.61, 19.17], [2.01, 12.77, 20.44], [4.02, 11.61, 23.54], [2.01, 10.45, 24.8], [0.0, 13.91, 27.58], [4.02, 11.58, 28.85], [-0.0, 9.52, 44.58], [0.0, 6.76, 44.58], [2.02, 1.2, 43.21], [2.01, 8.15, 42.88], [-0.0, 3.78, 42.5], [0.0, 12.51, 42.5], [2.02, 5.56, 41.34], [2.01, 10.73, 41.34], [0.01, 1.18, 41.0], [0.0, 8.17, 40.68], [2.02, 13.74, 39.3], [2.02, 2.56, 39.3], [2.01, 9.52, 37.22], [2.02, 6.77, 37.23], [0.0, 1.13, 35.89], [0.01, 8.15, 35.53], [2.02, 3.8, 35.16], [2.02, 12.54, 35.2], [0.01, 5.59, 33.98], [0.01, 10.75, 34.02], [2.02, 1.18, 33.69], [2.02, 8.11, 33.29], [0.01, 13.72, 32.02], [0.0, 2.53, 31.99]], "largest_force_eV_per_A": 0.064}, "notes_on_the_results": {"warnings": ["The Fermi level has reached r²SCAN's own conduction band, whose carriers hold it back, so the barriers are less sure. The edges are read just behind the relaxed atoms.", "ZrTe₅ has few states at its Fermi level, which its faces, strain or doping can therefore move, and it's calculated without spin–orbit coupling. On this k-mesh its slab shows a gap of 0.25 eV, within which that level is unsure, and the standard errors allow half of it."]}, "run_times": ["structure search with the learned potential PET-MAD and D3 (72 atoms): 109 s on 16 vCPUs (AMD EPYC).", "r²SCAN+rVV10 potentials and edges of a bulk crystal in our DFT code (4 atoms): 8 s on 16 vCPUs (Intel Xeon).", "HSE06 band edges of a bulk crystal in our DFT code (4 atoms): 13 s on 16 vCPUs (AMD EPYC).", "r²SCAN+rVV10 relaxation of a slab in our DFT code, 3 runs (24 to 72 atoms): 52 to 501 s each on 16 vCPUs (Intel Xeon).", "r²SCAN+rVV10 single point of a slab in our DFT code (72 atoms): 303 s on 60 vCPUs (Intel Xeon).", "r²SCAN+rVV10 single point of a slab in our DFT code, 2 runs (24 to 48 atoms): 111 to 169 s each on 16 vCPUs (Intel Xeon)."]}